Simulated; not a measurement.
{"formula": "Mg2Pd2In", "space_group": "Immm", "property": "Bader charges", "method": {"name": "r²SCAN, with Bader's analysis of the density", "program": "our DFT code", "known_error": "In our tests on over 100 crystals, our DFT code's and VASP's mean charges of an element differed by 0.01 e in the median, and by about 0.3 e at most, in perchlorates, where our DFT code's match a calculation with all the electrons."}, "notes": ["A Bader charge is not an oxidation state: in a salt it's usually smaller, and in an alloy it also counts how the atoms share the space.", "Our own script averages the atoms' charges, and gives any maximum of the density on a bond between two like atoms of a non-metal or metalloid to those atoms.", "Electrons between the atoms, as in an electride, count as an atom's unless the density has a maximum there."], "values": {"mean_charges_e": {"Mg": 1.56, "Pd": -1.56, "In": 0.0}, "mean_basin_volumes_Å3": {"Mg": 6.5, "Pd": 28.0, "In": 23.3}}, "structure": {"cell": {"a": 4.378, "b": 5.694, "c": 7.415}, "sites": [["Mg", "4i", 0, 0, 0.306], ["Pd", "4g", 0, 0.2675, 0], ["In", "2b", 0, 0.5, 0.5]], "relaxed_in": "r²SCAN", "starting_structure": "a guess, made by putting other elements into a known structure and scaling its cell"}, "ground_state": {"method": "r²SCAN", "program": "our DFT code", "energy_above_hull_meV_per_atom": 61, "magnetic_order": "none"}, "notes_on_the_results": {"notes": ["The remaining notes are on the crystal's structure and ground state.", "Another structure of this formula, one built by analogy with a form of Ca₂Pd₂In, in space group R-3m, lies 33 meV per atom below the crystal."]}, "run_times": {"this_property": ["Our DFT code, r²SCAN single point with Bader charges (5 atoms, 1,152 k-points): 12 s on 4 vCPUs (AMD EPYC)."]}}